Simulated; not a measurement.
{"material": "P4₂/mnm MoO₂(001) on Fm-3m LiCl(100)", "family": "metals on semiconductors and insulators", "design": {"substrate": "LiCl", "film": "MoO2 P4_2/mnm", "fit": 1}, "method": "One abrupt interface between two stoichiometric slabs in vacuum, at 0 K, with the film strained to the substrate. Indices are on the axes of each space group's standard setting. Each crystal was relaxed beforehand in r²SCAN+rVV10 in VASP. The learned potential PET-MAD ranked its faces and endings, and with D3 chose the arrangement, and but for magnetic metals and some other magnets set the film's thinning and inner displacements and each slab's far face, which DFT holds as they are. r²SCAN+rVV10 in our DFT code (PAW, 480 eV, dipole correction) relaxed up to 6 Å on each side of the interface, and the same atoms of each slab alone, for up to three pairs of endings. The values are those of the pair with the highest work of separation less the cost of its two cuts, which is the potential's less what the bare slabs gain in DFT. Band edges are those of the unstrained bulk crystals in HSE06, plus any spin–orbit shift from r²SCAN in VASP, lined up by the atoms' potentials in each slab's middle, and followed to the interface along any field there.", "check_against_measurements": {"summary": "The barriers were compared with published measurements on 249 pairs, whatever face was measured and with a pair's two barriers related by its measured gap, and were 0.45 eV off for electrons and 0.53 for holes (root mean square), with the largest misses on wide gaps. Their differences between two substrates under one metal beat predicting none, though for electrons only narrowly without the gaps of over 5 eV, but those between two metals on one substrate didn't: they were 0.44 eV off against 0.38, though 70% of those measured at 0.2 eV or more had the right sign. The works were compared with those of 62 pairs, mostly from liquid drops on ceramics or glass and then raised by 28% (the median by which the solid metals' calculated surface energies exceed their liquids' measured surface tensions), and were 0.76 J/m² too high on average, most of all on nitrides, SiC and diamond, and their differences were worse than predicting none (1.04 against 0.54 J/m²). The dipole is unchecked. Where two metals' barriers were calculated to differ by 0.65 eV or more, the measured difference was typically a third of that, so a ranking of metals is the calculation's, and may not hold in real contacts. The 25 electron barriers that were calculated at 0.6 eV or less, with 1.5 eV or more for holes, were 0.5 eV too low on average. About a fifth of the library was added after this comparison: most of its magnets, ordered alloys and semimetals, every crystal of over 24 atoms, and those with Pr, Nd or a noble gas. Eleven electron barriers with those metals, seven of them Cr's, were then 0.77 eV off, or 0.43 without Cr on BN, which was 2.2 eV too low. Three more were stopped unfinished.", "properties": {"electron barrier": {"bar": "missed, with an error in a change of substrate of 0.63 eV, against a bar of 0.40 and 1.31 for predicting no change", "least_change_taken_as_resolved": "0.65 eV"}, "hole barrier": {"bar": "missed, with an error in a change of substrate of 0.80 eV, against a bar of 0.40 and 1.71 for predicting no change", "least_change_taken_as_resolved": "0.8 eV"}}, "failed": {"a barrier's change between two metals on one substrate": "an error of 0.44 eV, against a bar of 0.40 and 0.38 for predicting no change", "work of separation": "an error in a change of 1.04 J/m², against a bar of 0.45 and 0.54 for predicting no change"}}, "known_limit": "Against measurements of liquid metals on crystals with a gap, this method's works of separation did worse than predicting no change. They are those of ideal, clean faces, and can be many times the measured ones, above all on diamond, SiC and nitrides. Our DFT code often warns that a k-mesh, which is shifted off Γ, lacks the crystal's symmetry. For 107 bulk crystals with that warning, the HSE06 gaps were within 0.1 eV of VASP's. Its effect on the slabs is untested.", "warnings": ["MoO₂ is taken to have no magnetic order, and so has no spin here, whether or not r²SCAN would give it a moment.", "Nothing tests how far the two crystals would react in time, or whether this interface could be grown. Other faces, endings or oxygen contents can give very different values."], "substrate": {"formula": "LiCl", "space_group": "Fm-3m", "lattice_lengths_A": [5.083, 5.083, 5.083], "face": "(100)", "cells_in_the_ending": 1, "outer_planes_before_relaxing": "LiCl, LiCl at 2.5 Å", "on_the_relaxed_bare_face": "each element's outermost atom lies at a depth of 0.0 Å for Cl and 0.2 Å for Li", "hse06_gap_eV": 7.89, "r2scan_rvv10_gap_without_spin_orbit_coupling_eV": 7.33, "spin_orbit_coupling_included": false, "bare_ionisation_energy_eV": 7.87, "bare_electron_affinity_eV": -0.03}, "film": {"formula": "MoO2", "space_group": "P4_2/mnm", "lattice_lengths_A": [4.912, 4.912, 2.706], "face": "(001)", "cells_in_the_ending": 1, "outer_planes_before_relaxing": "MoO₂, MoO₂ at 1.4 Å, MoO₂ at 2.7 Å", "on_the_relaxed_bare_face": "each element's outermost atom lies at a depth of 0.0 Å for O and 0.2 Å for Mo", "note": "The lattice lengths are the unstrained crystal's, and the bare levels the strained film's.", "bare_work_function_eV": 4.59}, "fit": "1 cell of MoO₂(001) on 2 of LiCl(100), with [010] along [001], in 25.8 Å² and 59 atoms; the film is strained by +3.5% and +3.5% in the plane and −1.9% along its normal", "values": {"electron_barrier_eV": 3.99, "hole_barrier_eV": 3.91, "work_of_separation_J_per_m2": 1.31, "shortest_distance_across_A": 1.9, "interface_dipole_eV": 0.64}, "standard_errors": {}, "definitions": {"electron_barrier_eV": "The substrate's conduction edge less the Fermi level.", "hole_barrier_eV": "The Fermi level less the substrate's valence edge.", "work_of_separation_J_per_m2": "The energy to part the interface into two relaxed slabs, with the film still strained.", "shortest_distance_across_A": "The shortest distance between an atom of the substrate and one of the film.", "interface_dipole_eV": "How far joining raises the film's levels against the substrate's, from where a common vacuum level puts them."}, "search": ["the learned potential PET-MAD, with D3's dispersion, relaxed 32 placings, and has a work of separation of 1.40 J/m² for this one", "LiCl ends, before relaxing and in one cell of its face, in LiCl, LiCl at 2.5 Å", "MoO₂ ends, before relaxing and in one cell of its face, in MoO₂, MoO₂ at 1.4 Å, MoO₂ at 2.7 Å"], "other_endings": [], "bonding": "shortest distance across 1.90 Å (O–Li, the film's atom first); contacts within 1.17 times their covalent radii and 0.7 Å of both atoms' shortest: O–Li 7.7 per nm² at 1.90 Å, Mo–Cl 7.7 per nm² at 2.68 Å", "structure": {"cell_A": [[3.594, 3.594, 0.0], [-3.594, 3.594, 0.0], [0.0, 0.0, 44.8]], "symbols": "Li Cl Li Cl Li Cl Li Cl Li Cl Li Cl Li Cl Li Cl Li Cl Li Cl Li Cl Li Cl Li Cl Li Cl Li Cl Li Cl Mo O O Mo O O Mo O O Mo O O Mo O O Mo O O Mo O O Mo O O Mo O O", "substrate_atoms": 32, "positions_from_the_learned_potential_A": [[-1.79, 5.39, 7.38], [-3.59, 3.59, 7.21], [-3.58, 3.6, 9.75], [-1.8, 5.39, 9.81], [1.8, 1.8, 12.33], [0.0, 0.0, 12.33], [0.0, 0.0, 14.87], [1.8, 1.8, 14.87], [1.8, 1.8, 17.41], [0.0, 0.0, 17.41], [0.0, 0.0, 19.95], [1.8, 1.8, 19.95], [1.79, 1.86, 22.39], [-3.55, 3.6, 22.53], [-3.32, 3.6, 25.06], [1.8, 1.93, 25.05], [-1.79, 1.8, 7.38], [0.0, 3.59, 7.21], [0.01, 3.6, 9.75], [1.8, 5.39, 9.81], [-1.8, 1.8, 12.33], [-0.0, 3.59, 12.33], [-0.0, 3.59, 14.87], [-1.8, 1.8, 14.87], [-1.8, 1.8, 17.41], [-0.0, 3.59, 17.41], [-0.0, 3.59, 19.95], [-1.8, 1.8, 19.95], [1.8, 5.34, 22.4], [-0.05, 3.59, 22.53], [-0.28, 3.6, 25.05], [1.8, 5.26, 25.05], [1.79, 3.59, 37.36], [-0.06, 3.6, 37.59], [-3.54, 3.6, 37.59], [-1.8, 3.59, 36.26], [1.8, 5.19, 36.26], [1.79, 2.0, 36.26], [1.8, 3.59, 34.93], [-0.22, 3.59, 34.97], [-3.38, 3.59, 34.97], [-1.8, 3.59, 33.77], [1.8, 5.16, 33.6], [1.8, 2.03, 33.6], [1.8, 3.6, 32.21], [-0.22, 3.6, 32.22], [-3.38, 3.59, 32.21], [-1.8, 3.59, 30.76], [1.8, 5.16, 30.89], [1.79, 2.03, 30.89], [1.79, 3.59, 29.54], [-0.21, 3.59, 29.54], [-3.39, 3.59, 29.55], [-1.8, 3.6, 28.26], [1.8, 5.18, 28.22], [1.79, 2.01, 28.22], [1.79, 3.6, 27.06], [-0.13, 3.6, 26.97], [-3.46, 3.59, 26.97]], "relaxed_positions_A": [[-1.79, 5.39, 7.38], [-3.59, 3.59, 7.21], [-3.58, 3.6, 9.75], [-1.8, 5.39, 9.81], [1.8, 1.8, 12.33], [0.0, 0.0, 12.33], [0.0, 0.0, 14.87], [1.8, 1.8, 14.87], [1.8, 1.8, 17.41], [0.0, 0.0, 17.41], [0.0, 0.0, 19.95], [1.8, 1.8, 19.95], [1.8, 1.86, 22.48], [-3.56, 3.59, 22.49], [-3.31, 3.59, 25.08], [1.8, 1.91, 25.01], [-1.79, 1.8, 7.38], [0.0, 3.59, 7.21], [0.01, 3.6, 9.75], [1.8, 5.39, 9.81], [-1.8, 1.8, 12.33], [0.0, 3.59, 12.33], [0.0, 3.59, 14.87], [-1.8, 1.8, 14.87], [-1.8, 1.8, 17.41], [0.0, 3.59, 17.41], [0.0, 3.59, 19.95], [-1.8, 1.8, 19.95], [1.8, 5.33, 22.48], [-0.04, 3.59, 22.49], [-0.28, 3.6, 25.08], [1.8, 5.28, 25.01], [1.79, 3.59, 37.37], [-0.06, 3.6, 37.61], [-3.54, 3.6, 37.6], [-1.8, 3.59, 36.27], [1.8, 5.19, 36.27], [1.79, 2.0, 36.28], [1.79, 3.59, 34.95], [-0.22, 3.59, 34.99], [-3.38, 3.59, 34.98], [-1.8, 3.59, 33.79], [1.8, 5.16, 33.62], [1.8, 2.03, 33.62], [1.8, 3.6, 32.23], [-0.22, 3.6, 32.23], [-3.38, 3.59, 32.23], [-1.8, 3.6, 30.8], [1.8, 5.16, 30.9], [1.8, 2.02, 30.9], [1.8, 3.6, 29.59], [-0.22, 3.59, 29.57], [-3.38, 3.59, 29.57], [-1.8, 3.6, 28.31], [1.8, 5.19, 28.26], [1.8, 2.0, 28.26], [1.8, 3.6, 27.1], [-0.1, 3.6, 26.97], [-3.49, 3.59, 26.97]], "largest_force_eV_per_A": 0.049}, "run_times": ["structure search with the learned potential PET-MAD and D3 (59 atoms): 204 s on 16 vCPUs (AMD EPYC).", "r²SCAN+rVV10 potentials and edges of a bulk crystal in our DFT code (2 atoms): 7 s on 16 vCPUs (AMD EPYC).", "HSE06 band edges of a bulk crystal in our DFT code (2 atoms): 4 s on 16 vCPUs (AMD EPYC).", "r²SCAN+rVV10 relaxation of a slab in our DFT code, 3 runs (27 to 59 atoms): 23 to 147 s each on 16 vCPUs (Intel Xeon).", "r²SCAN+rVV10 single point of a slab in our DFT code, 3 runs (27 to 59 atoms): 29 to 53 s each on 16 vCPUs (Intel Xeon)."]}